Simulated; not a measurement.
{"formula": "V3Sb2S6", "space_group": "P6_3/mcm", "property": "phonon spectrum", "method": {"name": "harmonic phonons by finite displacements in r²SCAN", "program": "The DFT code for the forces and phonopy 4.13 for the interpolation, with our own scripts for the force constants and sums", "known_error": "In our tests on crystals that r²SCAN makes magnetic metals, the highest optical frequency at Γ, without any longitudinal shift, was typically 4% from the measured one and at worst 19% (12 crystals), but it gave a stable ferromagnet (hcp Co) a large imaginary mode in two programs."}, "notes": ["The force constants are from frozen waves at 6 distinct wavevectors, on a superlattice that is at least 11 Å across. The softest waves were calculated again with more k-points.", "Its magnetic state has less symmetry than its space group, as has any distortion that comes with it, which can split modes, and where it makes two kinds of one named point, the softer is listed.", "The electrons are smeared by 0.15 eV, which weakens any anomaly that comes from the Fermi surface.", "The sums over the modes are given whether or not the crystal survives to each temperature, and leave out anharmonicity, thermal expansion, the electrons' part and the spins' part.", "The k-points can move a metal's low modes far: in our tests a denser mesh raised one by half in one metal, and made a large imaginary one real in another.", "The spectrum is that of this magnetic state, and weak moments that the real metal lacks could hide an instability.", "An instability that the Fermi surface causes between the calculated wavevectors could be missed, as could a weak one to a uniform strain.", "The Debye temperature is that of a Debye spectrum with the same mean frequency, and can lie far from the usual one, which rests on the sound waves.", "The values leave out spin–orbit coupling.", "The remaining notes are on the crystal's structure and ground state.", "Without a U, r²SCAN can turn an insulating sulfide or selenide with moments into a metal, as r²SCAN did GaV₄S₈ in our tests, though most such metals had no gap in HSE06 either."], "caution": "Some of these results are doubtful; see the notes after them.", "structure": {"cell": {"a": 5.562, "c": 16.601}, "sites": [["Sb", "4d", "1/3", "2/3", 0], ["V", "6g", 0.3216, 0, 0.25], ["S", "4e", 0, 0, 0.1594], ["S", "8h", "1/3", "2/3", 0.1648]], "relaxed_in": "r²SCAN", "starting_structure": "a guess, made by putting other elements into a known structure and scaling its cell"}, "values": {"has_imaginary_modes": false, "highest_frequency_cm-1": 456, "optical_frequencies_at_gamma_cm-1": [26, 27, 40, 41, 53, 56, 62, 84, 85, 92, 107, 121, 121, 121, 122, 210, 210, 211, 212, 213, 213, 214, 219, 223, 225, 232, 233, 243, 243, 245, 247, 260, 276, 292, 293, 294, 295, 297, 309, 318, 319, 324, 326, 354, 355, 355, 356, 360, 360, 360, 366, 379, 386, 387, 394, 395, 400, 400, 403, 405, 410, 449, 456], "frequencies_at_zone_boundary_cm-1": {"A": [16, 16, 16, 16, 47, 47, 50, 50, 50, 50, 88, 88, 93, 93, 120, 120, 121, 121, 210, 210, 211, 211, 214, 214, 216, 216, 224, 224, 232, 232, 243, 243, 246, 246, 282, 282, 284, 284, 293, 293, 295, 295, 318, 318, 325, 325, 354, 354, 355, 355, 360, 360, 365, 365, 384, 384, 394, 394, 396, 396, 401, 401, 404, 404, 452, 452], "M": [51, 52, 70, 71, 75, 78, 81, 84, 89, 90, 93, 97, 104, 119, 121, 128, 135, 150, 153, 158, 161, 168, 171, 171, 185, 185, 195, 205, 222, 224, 269, 271, 275, 275, 281, 282, 297, 302, 302, 307, 314, 316, 317, 318, 323, 323, 327, 330, 349, 350, 370, 371, 378, 379, 384, 384, 387, 388, 395, 398, 403, 405, 406, 406, 408, 410], "L": [51, 51, 73, 73, 77, 77, 82, 82, 90, 90, 95, 95, 120, 120, 129, 129, 142, 142, 151, 151, 164, 164, 170, 170, 185, 185, 200, 200, 223, 223, 270, 270, 275, 275, 282, 282, 302, 302, 304, 304, 309, 309, 320, 320, 323, 323, 328, 328, 349, 349, 371, 371, 379, 379, 384, 384, 386, 386, 402, 402, 402, 402, 406, 406, 407, 407]}, "dispersion_cm-1": {"(ζ, 0, 0)": {"ζ = 0": [0, 0, 0, 26, 27, 41, 41, 53, 56, 62, 84, 85, 92, 107, 121, 121, 121, 122, 210, 211, 211, 212, 213, 213, 214, 219, 223, 225, 232, 233, 243, 243, 245, 247, 260, 276, 292, 293, 294, 295, 297, 309, 318, 319, 324, 326, 354, 355, 355, 356, 360, 360, 361, 366, 379, 386, 387, 394, 395, 399, 400, 403, 405, 410, 449, 456], "ζ = 1/4*": [38, 41, 45, 54, 62, 67, 71, 79, 83, 84, 89, 97, 103, 104, 106, 108, 111, 112, 180, 190, 191, 192, 196, 199, 199, 206, 212, 216, 221, 222, 252, 253, 269, 270, 278, 289, 297, 300, 302, 304, 305, 307, 311, 312, 314, 319, 349, 352, 355, 356, 364, 366, 369, 370, 376, 379, 386, 392, 394, 396, 400, 404, 406, 410, 434, 438], "ζ = 1/2": [51, 52, 70, 71, 75, 78, 81, 84, 89, 90, 93, 97, 104, 119, 121, 128, 135, 150, 153, 158, 161, 168, 171, 171, 185, 185, 195, 205, 222, 224, 269, 271, 275, 275, 281, 282, 297, 302, 302, 307, 314, 316, 317, 318, 323, 323, 327, 330, 349, 350, 370, 371, 378, 379, 384, 384, 387, 388, 395, 398, 403, 405, 406, 406, 408, 410]}, "(ζ, ζ, 0)": {"ζ = 0": [0, 0, 0, 26, 27, 41, 41, 53, 56, 62, 84, 85, 92, 107, 121, 121, 121, 122, 210, 211, 211, 212, 213, 213, 214, 219, 223, 225, 232, 233, 243, 243, 245, 247, 260, 276, 292, 293, 294, 295, 297, 309, 318, 319, 324, 326, 354, 355, 355, 356, 360, 360, 361, 366, 379, 386, 387, 394, 395, 399, 400, 403, 405, 410, 449, 456], "ζ = 1/3*": [65, 66, 76, 77, 78, 78, 79, 80, 81, 81, 88, 92, 122, 137, 141, 143, 144, 147, 147, 150, 152, 152, 175, 177, 196, 199, 202, 206, 208, 211, 269, 270, 272, 273, 274, 275, 305, 308, 312, 313, 316, 318, 318, 319, 323, 325, 325, 327, 353, 354, 368, 368, 377, 379, 379, 380, 383, 384, 398, 399, 400, 400, 405, 407, 409, 413], "ζ = 1/2": [51, 52, 70, 71, 75, 78, 81, 84, 89, 90, 93, 97, 104, 119, 121, 128, 135, 150, 153, 158, 161, 168, 171, 171, 185, 185, 195, 205, 222, 224, 269, 271, 275, 275, 281, 282, 297, 302, 302, 307, 314, 316, 317, 318, 323, 323, 327, 330, 349, 350, 370, 371, 378, 379, 384, 384, 387, 388, 395, 398, 403, 405, 406, 406, 408, 410]}, "(0, 0, ζ)": {"ζ = 0": [0, 0, 0, 26, 27, 41, 41, 53, 56, 62, 84, 85, 92, 107, 121, 121, 121, 122, 210, 211, 211, 212, 213, 213, 214, 219, 223, 225, 232, 233, 243, 243, 245, 247, 260, 276, 292, 293, 294, 295, 297, 309, 318, 319, 324, 326, 354, 355, 355, 356, 360, 360, 361, 366, 379, 386, 387, 394, 395, 399, 400, 403, 405, 410, 449, 456], "ζ = 1/4*": [8, 8, 23, 23, 29, 44, 45, 51, 54, 59, 86, 86, 91, 103, 120, 121, 121, 122, 210, 211, 211, 212, 213, 214, 214, 218, 223, 224, 232, 233, 243, 243, 245, 247, 267, 278, 289, 293, 294, 295, 296, 302, 318, 319, 324, 326, 354, 355, 355, 355, 360, 360, 362, 367, 380, 387, 390, 394, 395, 399, 400, 403, 404, 408, 450, 454], "ζ = 1/2": [16, 16, 16, 16, 47, 47, 50, 50, 50, 50, 88, 88, 93, 93, 120, 120, 121, 121, 210, 210, 211, 211, 214, 214, 216, 216, 224, 224, 232, 232, 243, 243, 246, 246, 282, 282, 284, 284, 293, 293, 295, 295, 318, 318, 325, 325, 354, 354, 355, 355, 360, 360, 365, 365, 384, 384, 394, 394, 396, 396, 401, 401, 404, 404, 452, 452]}}, "density_of_states": {"bin_width_cm-1": 25, "percent_of_modes": [0, 2, 6, 10, 5, 3, 4, 6, 7, 1, 4, 7, 12, 3, 9, 10, 8, 1, 0]}, "mean_frequency_cm-1": 247, "mean_frequency_by_element_cm-1": {"V": 276, "Sb": 81, "S": 288}, "debye_temperature_of_the_mean_frequency_K": 474, "widest_gap_cm-1": 10, "branch_groups": [{"branches": 30, "range_cm-1": [0, 233], "kinetic_energy_percent": {"Sb": 40, "S": 30, "V": 30}}, {"branches": 36, "range_cm-1": [243, 456], "kinetic_energy_percent": {"S": 75, "V": 25}}], "zero_point_energy_meV_per_atom": 45.9, "vibrational_free_energy_meV_per_atom": {"50 K": 45, "100 K": 43, "200 K": 29, "298 K": 6, "600 K": -104, "1000 K": -309}, "vibrational_entropy_J_per_K_mol_atoms": {"50 K": 2.7, "100 K": 7.9, "200 K": 18.3, "298 K": 26.4, "600 K": 42.6, "1000 K": 55.1}, "isochoric_heat_capacity_J_per_K_mol_atoms": {"50 K": 4.8, "100 K": 10.9, "200 K": 18.8, "298 K": 21.7, "600 K": 24.1, "1000 K": 24.6}, "isochoric_specific_heat_at_298_K_J_per_g_K": 0.406, "mean_on_site_force_constant_N_per_m": {"V": 267, "Sb": 52, "S": 172}, "rms_displacement_along_one_axis_at_298_K_Å": null, "rms_displacement_along_one_axis_at_0_K_Å": null, "rms_displacement_by_axis_at_298_K_Å": null}, "ground_state": {"method": "r²SCAN", "program": "dft", "energy_above_hull_meV_per_atom": 72, "magnetic_order": "antiferromagnetic"}, "notes_on_the_results": {"notes": ["No mode is imaginary at the wavevectors that were calculated. Between them the interpolation dips to 9i cm⁻¹ in a few modes, which is probably its own error.", "The zone's boundary is listed only where a wave doubles the cell. The softest mode there has 38% of its kinetic energy on S, 33% on Sb and 30% on V, and moves the atoms mostly perpendicular to c.", "The displacements are unsettled and may be far off, and the sums at 50 to 200 K are less sure than the rest, since they rest on the longest waves, which the interpolation makes too soft.", "The forces are those of its calculated antiferromagnetic order at 0 K.", "The dispersion's lines are in the reciprocal axes of the conventional cell, and run from Γ up to the wave that doubles the primitive cell. A point with * is interpolated, which is least sure for the lowest branches, and can make a real mode imaginary. The moments make some equivalent directions unlike. Each line is only one of those, and its indices don't say which. Here the interpolation may well make the lowest modes too soft.", "The remaining notes are on the crystal's structure and ground state.", "DFT often gives a metal weak moments that the real one lacks, so this one's may not be real.", "In its magnetic order, a distortion shifts atoms by up to 0.03 Å, which is averaged out in the structure that is given."]}, "run_times": {"this_property": ["r²SCAN single point, 85 runs (spin-polarised): from 62 s (44 atoms, 48 k-points) to 11 min (88 atoms, 24 k-points) on 16 vCPUs (Intel Xeon), summing to 8.0 h.", "r²SCAN single point, 9 runs (88 atoms, 60 k-points, spin-polarised): 5.9 to 9.9 min each on 32 vCPUs (Intel Xeon), summing to 65 min.", "phonopy, phonon spectrum and thermal properties from given force constants (22 atoms): 1 s on 4 vCPUs (AMD EPYC).", "phonopy, phonon density of states from given force constants (22 atoms): 2 s on 4 vCPUs (AMD EPYC).", "phonopy, phonon dispersion from given force constants (22 atoms): 1 s on 4 vCPUs (AMD EPYC).", "Together these used 164 vCPU-hours."]}}